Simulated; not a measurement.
{"title": "Diffusion of Pt through IrO₂, as an interstitial", "series": ["Guests in IrO₂, between the sites", "Pt in conducting borides, oxides and phosphides, between the sites"], "method": "Plane-wave PAW DFT in our DFT code, in a neutral periodic cell of the ideal crystal, of fixed size, at 0 K, with no zero-point energy or spin–orbit coupling. The learned potential PET-MAD-S 1.6 proposed starting structures, and gives none of the values. r²SCAN relaxed them with quicker settings: a 2×2×2 k-mesh, a smearing of 0.2 eV, coarser grids, larger cores for a host's late metals, and plane waves that fade out around 390 eV. r²SCAN's energies are single points at those structures, on a 5×5×5 mesh (interpolated from a coarser one) with that cutoff at 570 eV and a search for lower electronic and magnetic states, and are extrapolated from a smearing of 0.1 eV to none. PBEsol, RPBE and optB86b-vdW gave single points on the coarse mesh, with spin only where r²SCAN has moments and with those structures stretched to each one's own lattice, and take r²SCAN's correction for the mesh.", "search": "The potential found 13 forms and tried 44 paths between them. r²SCAN then made 12 relaxations, screened the saddles that could matter by single points, and made 4 climbing-image elastic bands, from bent starts. No saddle's vibrations were calculated. The search lets the guest push out a host atom that stays near, but adds no other defect to the ideal crystal. This is diffusion through the perfect lattice, while in a real film grain boundaries are often much faster.", "definitions": "The migration barrier is the highest saddle of the lowest path found on which the guest can travel without end, over the defect's lowest form. The highest saddle over the guest's own element is the solution energy plus the barrier. The guest comes from face-centred cubic Pt. A relaxation volume is by how much the defect would swell the crystal at a fixed shape (which the bulk modulus also assumes), and directions are on the conventional cell's three axes.", "known_errors": "Interstitials' barriers in compounds haven't been checked against measurements. In tests, a final mesh 1.6 times as dense moved 9 barriers by 0.01 eV on average (0.4% of their size, and 0.03 eV at most), and 21 vacancies' formation energies by 0.03 eV on average (1.4% of their size, and 0.13 eV at most). Cells of twice the size moved 14 barriers by 0.09 eV on average (3.0% of their size, and 0.39 eV at most), and 12 vacancies' formation energies by 0.07 eV on average (2.3% of their size, and 0.29 eV at most). VASP in our DFT code's place moved 7 barriers by 0.01 eV on average (0.3% of their size, and 0.02 eV at most), and 4 vacancies' formation energies by 0.01 eV on average (0.3% of their size, and 0.02 eV at most). The search can miss a lower path or form. Of 53 routes that a test searched again, twice as hard and with other potentials, 4 ended with a saddle or a resting form over 0.1 eV lower, and 2 with one that much higher, by up to 23% of the barrier. ", "doubts": ["Some of these results are doubtful; see the notes after them."], "host": {"name": "IrO₂", "structure": "rutile", "space_group": "P4_2/mnm (136)", "r²SCAN lattice constants, Å": [4.488, 4.488, 3.161], "r²SCAN bulk modulus, GPa": 305, "supercell": "144 sites, at least 12.69 Å from their images", "formation energy, eV per atom": {"r²SCAN": -0.95, "PBEsol": -0.88, "RPBE": -0.61, "optB86b-vdW": -0.95}, "r²SCAN mean Bader charges, e": {"Ir": 1.86, "O": -0.93}, "r²SCAN chemical potentials, in eV from the pure elements'": {"Ir-rich": {"Ir": 0.0, "O": -1.43}, "O-rich": {"Ir": -2.86, "O": 0.0}}}, "values": {"migration barrier, eV": {"r²SCAN": 0.37, "PBEsol": 0.38, "RPBE": 0.35, "optB86b-vdW": 0.37}, "solution energy, eV": {"r²SCAN": 6.34, "PBEsol": 6.35, "RPBE": 6.21, "optB86b-vdW": 6.18}, "highest saddle over the guest's own element, eV": {"r²SCAN": 6.71, "PBEsol": 6.74, "RPBE": 6.57, "optB86b-vdW": 6.55}, "directions": "That barrier is for travel along [0 0 1] or any equivalent.", "migration barrier in all three dimensions, eV": {"r²SCAN": 2.05, "PBEsol": 2.06, "RPBE": 1.82, "optB86b-vdW": 2.0}, "agreement": "r²SCAN, PBEsol, RPBE and optB86b-vdW put the migration barrier from 0.35 to 0.38 eV, a spread of 8% of r²SCAN's value."}, "rates": {"about": "Each is log₁₀ of a rate in s⁻¹, as ν exp(−E/kT) with that functional's energy. ν is 1.9 THz, the frequency in a sine-shaped well of the limiting hop's r²SCAN height, length and mass. That leaves out the entropy and the number of equivalent hops, which can add two or more decades, and an error of 0.1 eV is 0.75 decades at 400 °C.", "one interstitial's passages over the highest saddle": {"100 °C": {"r²SCAN": 7.3, "PBEsol": 7.1, "RPBE": 7.5, "optB86b-vdW": 7.2}, "400 °C": {"r²SCAN": 9.5, "PBEsol": 9.4, "RPBE": 9.6, "optB86b-vdW": 9.5}, "800 °C": {"r²SCAN": 10.5, "PBEsol": 10.5, "RPBE": 10.6, "optB86b-vdW": 10.5}}}, "the lowest form, in r²SCAN": {"form": "The guest lies off the sites, 1.63 Å from the nearest.", "guest's nearest atoms' distances, Å": {"O": [1.95, 1.95], "Ir": [2.45, 2.45]}, "guest's Bader charge, e": 0.69, "guest's Bader volume, Å³": 14.0, "guest's moment, μB": 0.0, "relaxation volume, Å³": 13.1, "atoms around the guest (x y z from it, Å)": "O -1.60 -1.13 0.00; O 1.60 1.13 0.00; Ir -0.07 2.45 0.00; Ir 0.07 -2.45 0.00; O 1.05 -1.64 1.63; O -1.05 1.64 1.63; O 1.05 -1.64 -1.63; O -1.05 1.64 -1.63; Ir 2.28 0.01 1.60; Ir -2.28 -0.01 1.60; Ir 2.28 0.01 -1.61; Ir -2.28 -0.01 -1.61; O 3.14 -0.83 0.00; O -3.14 0.83 0.00"}, "the highest saddle, in r²SCAN": {"on a hop in which": "the guest moves 1.58 Å", "guest's nearest atoms' distances, Å": {"O": [2.03, 2.03, 2.3, 2.3], "Ir": [2.47, 2.47, 2.57, 2.57]}, "guest's Bader charge, e": 0.65, "guest's Bader volume, Å³": 13.9, "guest's moment, μB": 0.0, "relaxation volume, Å³": 13.7, "atoms around the guest (x y z from it, Å)": "O 1.61 -1.10 -0.58; O -1.61 1.10 -0.58; O 1.12 1.67 1.11; O -1.12 -1.67 1.11; Ir 0.05 2.40 -0.57; Ir -0.05 -2.40 -0.57; Ir -2.33 0.02 1.09; Ir 2.33 -0.02 1.09; O 0.95 1.48 -2.15; O -0.95 -1.48 -2.15; O -1.38 0.88 2.64; O 1.38 -0.88 2.64; Ir -2.29 0.00 -2.14; Ir 2.29 0.00 -2.14; O -3.15 -0.83 -0.53; O 3.15 0.83 -0.53; O 0.83 -3.17 1.05; O -0.83 3.17 1.05; Ir 0.02 2.30 2.64"}, "path": {"about": "Energies here are r²SCAN's with the quicker settings, over form A, which is the lowest with the final ones. These hops can be repeated without end, and each round advances the guest by 1.58 Å along [0 0 1] on average.", "forms": {"A": {"energy, eV": 0.0, "form": "The guest lies off the sites, 1.63 Å from the nearest."}}, "hops": [{"from": "A", "to": "A", "in which": "the guest moves 1.58 Å", "top, eV": 0.35}]}, "notes_on_the_results": {"doubts": ["The final run for another saddle fell 0.20 eV into another electronic or magnetic state, and the atoms weren't relaxed again."]}, "run_times": ["r²SCAN relaxation of the perfect supercell, in our DFT code (144 atoms): 59 s on 16 vCPUs (AMD EPYC).", "r²SCAN single points at the full cutoff, on the fine mesh with a search for lower electronic states, and on the coarse mesh, in our DFT code (144 atoms): 539 s on 32 vCPUs (AMD EPYC).", "single points in PBEsol, RPBE, optB86b-vdW, in our DFT code (144 atoms): 159 s on 8 vCPUs (AMD EPYC).", "relaxations of a reference crystal or molecule in each functional, in our DFT code, 8 runs (1 to 6 atoms): 8 to 46 s each on 8 vCPUs (AMD EPYC).", "a search for forms and paths with the learned potential PET-MAD-S 1.6, which only proposes structures (145 atoms): 1,296 s on 8 vCPUs (Intel Xeon).", "a stretch of the search for the lowest path, which is many r²SCAN relaxations and elastic bands, in our DFT code (145 atoms): 149 s on one H100.", "r²SCAN single points at the full cutoff, on the fine mesh with a search for lower electronic states, and on the coarse mesh, in our DFT code, 3 runs (145 atoms): 70 to 99 s each on one H100.", "single points in PBEsol, RPBE, optB86b-vdW, in our DFT code (145 atoms): 61 s on one H100."]}